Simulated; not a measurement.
{"formula": "Zn(NO3)2", "space_group": "R-3", "property": "Bader charges", "method": {"name": "r²SCAN, with Bader's analysis of the density", "program": "our DFT code", "known_error": "In our tests on over 100 crystals, our DFT code's and VASP's mean charges of an element differed by 0.01 e in the median, and by about 0.3 e at most, in perchlorates, where our DFT code's match a calculation with all the electrons."}, "notes": ["A Bader charge is not an oxidation state: in a salt it's usually smaller, and in an alloy it also counts how the atoms share the space.", "Our own script averages the atoms' charges, and gives any maximum of the density on a bond between two like atoms of a non-metal or metalloid to those atoms.", "The remaining notes are on the crystal's structure and ground state.", "The gap in r²SCAN is typically 20 to 30% too narrow, by our tests."], "values": {"mean_charges_e": {"Zn": 1.47, "N": 0.93, "O": -0.55}, "mean_basin_volumes_Å3": {"Zn": 9.2, "N": 5.7, "O": 13.3}}, "structure": {"cell": {"a": 10.478, "c": 12.803}, "sites": [["Zn", "3a", 0, 0, 0], ["Zn", "9e", 0.5, 0, 0], ["N", "6c", 0, 0, 0.335], ["N", "18f", 0.0447, 0.2748, 0.1171], ["O", "18f", 0.0085, 0.8854, 0.6649], ["O", "18f", 0.014, 0.6373, 0.6198], ["O", "18f", 0.0322, 0.6043, 0.1427], ["O", "18f", 0.0685, 0.1692, 0.1146]], "relaxed_in": "r²SCAN", "starting_structure": "a guess, made by putting other elements into another crystal's structure, and relaxing or resizing it with learned potentials"}, "ground_state": {"method": "r²SCAN", "program": "our DFT code", "energy_above_hull_meV_per_atom": 0, "magnetic_order": "none"}, "run_times": {"this_property": ["Our DFT code, r²SCAN single point with Bader charges (36 atoms, 108 k-points): 14 s on 16 vCPUs (AMD EPYC)."]}}